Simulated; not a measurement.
{"formula": "SrTaF6", "space_group": "R-3m", "property": "effective masses", "method": {"name": "r²SCAN without spin–orbit coupling or phonons, as the bare bands' conductivity masses, averaged over each edge's carriers at 300 K", "program": "The DFT code and BoltzTraP2 26.3.1", "known_error": "We have no test on magnets or on bands as narrow as its electrons' and holes', whose masses depend strongly on the functional, and whose real carriers often hop as small polarons."}, "notes": ["A carrier's mass is the harmonic mean over directions.", "The distance to the next band is the least at one k-point, among the states within 0.1 eV of the edge.", "The masses are averaged over magnetic domains.", "Spin–orbit coupling on its heavy atoms can change the masses markedly.", "The moments are held in their order, which a real crystal may have lost at 300 K. Another order, even of nearly the same energy, can halve or double a heavy mass.", "Values are capped at 50 mₑ. A heavier mass is only rough, and the interpolation's noise can make it far too light.", "The remaining notes are on the crystal's structure and ground state.", "With spin–orbit coupling a gap in r²SCAN is usually too narrow, so it needn't be nearer the real one than the gap without.", "The magnetic orders were compared without spin–orbit coupling, which is strong on Ta, and can change which is lowest.", "r²SCAN can choose the wrong magnetic order, or give one to a crystal that really has none."], "caution": "Some of these results are doubtful; see the notes after them.", "values": {"electron_mass_mₑ": 15, "electron_masses_by_direction_mₑ": {"in the ab plane": 16, "along c": 14}, "electron_density_of_states_mass_mₑ": 11, "effective_density_of_conduction_states_at_300_K_per_cm3": 9.4e+20, "distance_to_the_next_conduction_band_of_its_spin_eV": 0.0, "hole_mass_mₑ": 33, "hole_masses_by_direction_mₑ": {"in the ab plane": 26, "along c": "over 50"}, "hole_density_of_states_mass_mₑ": 21, "effective_density_of_valence_states_at_300_K_per_cm3": 2.3e+21, "distance_to_the_next_valence_band_of_its_spin_eV": "over 3"}, "structure": {"cell": {"a": 6.412, "c": 14.195}, "sites": [["Sr", "3a", 0, 0, 0], ["Ta", "3b", 0, 0, 0.5], ["F", "18h", 0.1536, 0.8464, 0.5711]], "relaxed_in": "r²SCAN", "starting_structure": "a guess, made by putting other elements into a known structure and scaling its cell"}, "ground_state": {"method": "r²SCAN", "program": "dft", "energy_above_hull_meV_per_atom": 143, "magnetic_order": "antiferromagnetic", "kind_of_order_is_decided_in_this_method": false}, "notes_on_the_results": {"notes": ["Holes: 26.5 mₑ in the ab plane and 66 along c, with a harmonic mean of 33.1. Their density-of-states mass, with all bands and valleys, is 20.6 mₑ. At the edge's own wavevector, the next band of its spin lies 6.35 eV lower. Among the states within 0.1 eV of the edge, that vertical distance falls to about 6.16 eV.", "The gap of these bands, 1.03 eV, is well under HSE06's, 2.30, so their edges may be other states than the real ones, or have other shapes.", "The magnetic cell is twice as large as the crystal's primitive cell. That folds the bands, so the next band can be the same one, brought from another wavevector.", "The remaining notes are on the crystal's structure and ground state.", "The crystal's relaxation began in space group Fm-3m with 8 atoms in the primitive cell, and didn't keep that symmetry.", "The magnetic order is undecided, since the lowest states are too close to rank with confidence.", "The gap depends on the order: in r²SCAN and on the same k-points, another state, with a net moment of 1.0 μB per formula unit, has a gap that is 0.08 eV narrower.", "Without a U, the gap in r²SCAN of a compound with moments on an open d shell can be several times too narrow."]}, "run_times": {"this_property": ["r²SCAN single point with band energies, 5 runs (16 atoms, 108 k-points, spin-polarised): from 13 s (bands at 1 k-point) to 42 s (bands at 320 k-points) on 16 vCPUs (AMD EPYC), summing to 2.3 min.", "BoltzTraP2, band interpolation and Boltzmann transport (16 atoms, 10 bands, 75 irreducible k-points): 4 s on 4 vCPUs (Intel Xeon).", "Together these used 38 vCPU-minutes."]}}